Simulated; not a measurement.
{"formula": "BaPt2Se3", "space_group": "P4_12_12", "property": "orbital make-up of the electronic states", "method": {"name": "r²SCAN+rVV10, with Löwdin's projections of the states", "program": "our DFT code", "known_error": "In our tests on 61 crystals, our DFT code and VASP agreed within 0.05 eV on a centre and 1 point on a share nine times in ten, but another choice of orbitals often changes a share by 10 to 60% of itself, and typically moves a centre by 0.1 eV, or by 0.3 for an early metal's d and 0.7 for a metal's p."}, "notes": ["Our DFT code projects the states on free atoms' orbitals, made orthogonal by Löwdin's method, and our own script averages over energy, so counts and shares are approximate.", "A shell's centre is the mean energy of the middle 80% of its filled states, over all its element's atoms, and its marks are the means around their 10% and 90% points. Its count includes its share of the bonds, so a formally empty shell has one too.", "Energies are from the valence-band top, and states are counted down to −12 eV, or −17 for Ba 5p and Se 4p. A shell may have gaps between its marks, so its centre is a mean and needn't be a level. Weight in a distant band can pull a mark far out, and the centre too.", "The shares of the highest filled and the lowest empty state are means over any states that are degenerate with them. Those within 0.3 eV can differ, since a flatter band nearby can outweigh that state.", "The rest of the states lies in shells that aren't named, such as most elements' outer s, or in no orbital, as between the atoms. Most metals' empty p shells aren't projected on, so their neighbours' counts and shares take in part of that weight.", "The empty d shell of Ba is projected on for the shares, and not for the counts.", "The d shell of Ba is wide enough to take in part of the neighbours' states, so its weight in the filled states can be too high.", "These states are calculated without spin–orbit coupling, which would split Ba 5p, Pt 5d and Se 4p.", "The remaining notes are on the crystal's structure and ground state.", "The gap in r²SCAN+rVV10 is typically 20 to 30% too narrow, by our tests."], "structure": {"cell": {"a": 7.038, "c": 12.952}, "sites": [["Ba", "4a", 0.1522, 0.1522, 0], ["Pt", "8b", 0.0068, 0.249, 0.3752], ["Se", "4a", 0.7432, 0.7432, 0], ["Se", "8b", 0.1418, 0.2565, 0.7449]], "relaxed_in": "r²SCAN+rVV10", "starting_structure": "a guess, made by putting other elements into another crystal's structure, and relaxing or resizing it with learned potentials"}, "values": {"filled_shells": {"Ba 5p": {"electrons_per_atom": 6.0, "centre_eV": -13.31, "lower_mark_eV": -13.7, "upper_mark_eV": -12.7}, "Pt 5d": {"electrons_per_atom": 8.8, "centre_eV": -2.85, "lower_mark_eV": -5.4, "upper_mark_eV": -1.2}, "Se 4p": {"electrons_per_atom": 4.6, "centre_eV": -3.15, "lower_mark_eV": -6.2, "upper_mark_eV": -0.7}}, "shares_within_0.3_eV_of_the_valence_band_top_percent": {"Se 4p": 55, "Pt 5d": 35, "Ba 5d": 7, "the rest": 3}, "shares_within_0.3_eV_of_the_conduction_band_bottom_percent": {"Pt 5d": 41, "Se 4p": 31, "Ba 5d": 9, "the rest": 20}, "shares_of_the_highest_filled_state_percent": {"Se 4p": 60, "Pt 5d": 35, "Ba 5d": 3, "the rest": 2}, "shares_of_the_lowest_empty_state_percent": {"Pt 5d": 44, "Se 4p": 29, "Ba 5d": 5, "the rest": 23}}, "ground_state": {"method": "r²SCAN+rVV10", "program": "our DFT code", "energy_above_hull_meV_per_atom": 38, "magnetic_order": "none"}, "notes_on_the_results": {"notes": ["The highest energy at which Ba 5p holds most of the states is −13.23 eV, and the next band begins 0.05 eV above that.", "The remaining notes are on the crystal's structure and ground state.", "Another structure of this formula, one built by analogy with a form of BaPt₂S₃, in space group P4_12_12 too but with its atoms arranged differently, lies 32 meV per atom below the crystal."]}, "run_times": {"this_property": ["Our DFT code, r²SCAN+rVV10 single point with density of states, 2 runs (24 atoms, 48 k-points, 320-point k-mesh for the density of states): 2.3 to 2.9 min each on 16 vCPUs (Intel Xeon).", "Of these, the runs added for the analysis of the shells (methods run: r²SCAN+rVV10) used 37 vCPU-minutes.", "Of these, the runs added for the analysis of the band edges (methods run: r²SCAN+rVV10) used 46 vCPU-minutes.", "A calculation may also rest on runs that weren't added for it."]}}